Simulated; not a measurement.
{"formula": "Pd3Sb2Se2", "space_group": "C2/m", "property": "Bader charges", "method": {"name": "r²SCAN, with Bader's analysis of the density", "program": "our DFT code", "known_error": "In our tests on over 100 crystals, our DFT code's and VASP's mean charges of an element differed by 0.01 e in the median, and by about 0.3 e at most, in perchlorates, where our DFT code's match a calculation with all the electrons."}, "notes": ["Sites are numbered by element in the order of the structure's list, and are given only where an element's atoms differ by 0.05 e or more.", "A Bader charge is not an oxidation state: in a salt it's usually smaller, and in an alloy it also counts how the atoms share the space.", "Our own script averages the atoms' charges, and gives any maximum of the density on a bond between two like atoms of a non-metal or metalloid to those atoms.", "Electrons between the atoms, as in an electride, count as an atom's unless the density has a maximum there.", "The values leave out spin–orbit coupling."], "values": {"mean_charges_e": {"Pd": -0.13, "Sb": 0.5, "Se": -0.3}, "charges_of_unlike_sites_e": {"Sb1": 0.57, "Sb2": 0.43}, "mean_basin_volumes_Å3": {"Pd": 17.7, "Sb": 23.6, "Se": 24.2}}, "structure": {"cell": {"a": 11.72, "b": 8.373, "c": 8.308, "beta": 133.28}, "sites": [["Pd", "4e", 0.25, 0.25, 0], ["Pd", "4g", 0, 0.2005, 0], ["Pd", "4i", 0.464, 0, 0.6746], ["Sb", "4i", 0.2517, 0, 0.23], ["Sb", "4i", 0.3179, 0, 0.8407], ["Se", "8j", 0.0324, 0.2044, 0.3274]], "relaxed_in": "r²SCAN", "starting_structure": "a guess, made by putting other elements into another crystal's structure, and relaxing or resizing it with learned potentials"}, "ground_state": {"method": "r²SCAN", "program": "our DFT code", "energy_above_hull_meV_per_atom": 80, "magnetic_order": "none"}, "run_times": {"this_property": ["Our DFT code, r²SCAN single point with Bader charges (14 atoms, 288 k-points): 34 s on 16 vCPUs (Intel Xeon)."]}}